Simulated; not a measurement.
{"formula": "Fr2SeBr6", "space_group": "Fm-3m", "property": "relaxed structure and formation energy", "method": {"name": "r²SCAN+rVV10", "program": "dft", "known_error": "On compounds with a large volume per atom in our tests, it missed measured formation enthalpies by 0.06 eV per atom and volumes by 1.7% on average."}, "notes": ["A learned potential took the relaxation's first steps, and DFT finished it. No distortion of lower symmetry was looked for, except any that an order of spins or orbitals brings, so the crystal may be unstable against one.", "The values with spin–orbit coupling rest on a further run, with no atom moved. All the others leave it out.", "The hull is built from a list of measured and predicted phases of these elements, in the same method. Most of those were relaxed by a learned potential and then loosely by DFT, which in a few left the potential's cell as it was.", "Our list of phases has no other structure of this formula, so none was compared.", "Nearly all the compounds of Fr from which the hull is built are copies of like elements' compounds, so a missing competing phase is likelier than usual.", "Francium has no stable isotope, so this crystal is radioactive.", "The gap of a halide in r²SCAN+rVV10 is typically 25 to 35% too narrow, by our tests.", "With spin–orbit coupling a gap in r²SCAN+rVV10 is usually too narrow, so it needn't be nearer the real one than the gap without."], "structure": {"cell": {"a": 10.807}, "sites": [["Fr", "8c", 0.25, 0.25, 0.25], ["Se", "4a", 0, 0, 0], ["Br", "24e", 0.2401, 0, 0]], "relaxed_in": "r²SCAN+rVV10", "before_relaxation": {"source": "a guess, made by putting other elements into another crystal's structure, with its cell estimated from like compounds, by learned potentials and a fit to DFT's volumes", "space_group": "Fm-3m", "cell": {"a": 11.007}, "sites": [["Fr", "8c", 0.25, 0.25, 0.25], ["Se", "4a", 0, 0, 0], ["Br", "24e", 0.2384, 0, 0]]}}, "values": {"formation_energy_eV_per_atom": -1.082, "energy_above_hull_meV_per_atom": 0, "band_gap_eV": 2.04, "gap_is_direct": false, "least_direct_gap_eV": 2.3, "density_g_per_cm3": 5.29, "volume_Å3_per_atom": 35.06, "magnetic_order": "none", "formation_energy_with_spin_orbit_eV_per_atom": -1.08, "band_gap_with_spin_orbit_eV": 1.93, "least_direct_gap_with_spin_orbit_eV": 2.12, "dimensions_of_bonding": 3, "is_polar": false, "nearest_neighbours_Å": {"Se–Br": 2.59, "Fr–Br": 3.82}, "neighbours": {"Fr": "12 Br at 3.82 Å [FrBr₁₂ cuboctahedron]", "Se": "6 Br at 2.59 Å [SeBr₆ octahedron]", "Br": "1 Se at 2.59 Å and 4 Fr at 3.82 Å"}, "lowest_mixture_of_other_formulas": [{"formula": "Fr2SeBr7", "space_group": "I4/mmm", "share_of_atoms": 0.889, "formation_energy_eV_per_atom": -0.913, "structure_is_by_analogy": true}, {"formula": "FrBr", "space_group": "Pm-3m", "share_of_atoms": 0.089, "formation_energy_eV_per_atom": -1.992, "structure_is_by_analogy": true}, {"formula": "Se", "share_of_atoms": 0.022}], "energy_above_that_mixture_meV_per_atom": -93}, "notes_on_the_results": {"notes": ["The formation energy is relative to bcc Fr (a calculated form, as the solid has never been made), trigonal Se and solid Br₂.", "The relaxed crystal is itself among the listed phases, one built by analogy with a form of Cs₂TeBr₆.", "No moments survive from a start with parallel spins.", "The band gap is indirect, from Γ to L. The least direct gap lies at L."]}, "run_times": {"relaxation_and_ground_state": ["The learned potential PET-MAD, first guess at the structure, which DFT may not use (9 atoms): 12 s on 4 vCPUs (Intel Xeon).", "r²SCAN+rVV10 single point, 2 runs (9 atoms, 3×3×3 k-mesh): 24 s (spin-polarised) and 26 s on 4 vCPUs (Intel Xeon).", "r²SCAN+rVV10 relaxation, 2 runs (9 atoms): 25 s (5×5×5 k-mesh, 2 steps) and 42 s (3×3×3 k-mesh, 5 steps) on 4 vCPUs (Intel Xeon).", "r²SCAN+rVV10 single point with band energies, 2 runs (9 atoms, 3×3×3 k-mesh): 15 s (bands at 21 k-points) and 29 s (bands at 5 k-points) on 4 vCPUs (Intel Xeon).", "r²SCAN+rVV10+SOC single point with band energies, 2 runs (9 atoms, 3×3×3 k-mesh): 26 s (bands at 9 k-points) and 86 s (with a search for the band edges over many further k-points) on 16 vCPUs (Intel Xeon).", "Together these used 41 vCPU-minutes."]}}